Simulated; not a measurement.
{"film": "amorphous In₂O₃", "defect": "an oxygen vacancy", "series": "Oxygen vacancies in amorphous In₂O₃, from site to site", "method": "Plane-wave PAW DFT in our DFT code, at the one k-point (¼, ¼, ¼) and at the film's own fixed lattice. r²SCAN found the structures, with the middle of a smooth cutoff at 330 eV in the searches and then at 540 eV. HSE06, DD-PBE0 and HISS are single points at those structures, at 510 eV. DD-PBE0 has 1/ε∞ = 0.243 of exact exchange, by the film's calculated ε∞, and HISS is a double range-separated hybrid. An even number of electrons was relaxed without spin, and then tested for a lower magnetic state in r²SCAN, but in the hybrids only at saddles with a narrow gap. \"HSE06, relaxed\" is no single point, but has each structure converged again in HSE06. At each charge DFT relaxed starting structures about the site, and for a full shell that stayed there a learned potential proposed more. The lowest form at the site was taken, which needn't be the lowest in the cell. Where hops were searched, it then settled, step by step, into any lower minimum that it reaches with its electrons kept, either over less than 0.2 eV or, if that minimum is no hop away, by a way no higher than its lowest hop. Values are for the settled form unless they say otherwise. A vacancy lies at that O site of the perfect film which is left over when all O are matched to those by the least movement, so it can move while trapped electrons stay on some of the same metals. An ionised one often settles at another site, and its main level then includes that move. Annealing, which wasn't done, would let an ionised one find lower sites and the glass close up further about it, and so raise its levels. A hop moves an O or H by over 1.5 Å to another site, or changes what an H is bonded to. It keeps any trapped electrons at every minimum and saddle on its way, and in r²SCAN has a barrier back of at least 0.15 eV. Its barrier is r²SCAN's highest saddle over the start, with no zero-point energy or correction for images. Where it has several, those within 0.1 eV of that one were tested too, and some lower ones, as where its prefactor is large. Its rate adds the waiting time over any of them that lengthens the wait by a quarter or more in some method. An untested one may still be the slowest. A rate is along that one way, and counts no time in any minimum but the start. A hop's end may fall further. A single hop may be undone, so these aren't the activation energies of diffusion. Climbing-image nudged elastic bands (NEBs) ran towards the likeliest neighbouring minima. A saddle was sought at each hump, and any that converged was relaxed down both sides, until saddles, or NEBs with no hump, joined the two ends, or a few rounds had run. The lowest hops found are given, with each sort of end in turn. Rates are from harmonic transition-state theory with quantum modes and no thermal expansion, times Skodje and Truhlar's tunnelling factor for a parabolic barrier. A prefactor is one saddle's rate divided by exp(−barrier/kT), so it includes the zero-point energy, which the barrier leaves out. Every method's rate has r²SCAN's prefactor, in which any other mode within 15 cm⁻¹ of zero counts as 15. The modes are the whole cell's, at the lower cutoff. Structures and charges are r²SCAN's. In, Ga and Zn count as bonded to O within 2.65, 2.35 and 2.5 Å, and to H within 2.45, 2.2 and 2.25. A bond to O is broken or made if it passes that by 0.15 Å on both sides. Coordinates are in Å from the O, the vacant site, the H or the middle of two H.", "film's_making": "The film is modelled by 7 cubic, periodic and stoichiometric cells of 180 atoms, with no surface and no hydrogen of their own. A learned potential cooled each from a melt, at 30 K/ps from 1,900 to 700 K, at no pressure. Most compositions were cooled more slowly, but those like this one then tend to crystallise. 5 more of this film's cells were dropped for beginning to crystallise. r²SCAN relaxed the cells to zero pressure, though a cube keeps a shear stress of about 1 GPa, and aged them: it put a vacancy (neutral, and +2) or a proton at each O, or a hydride beside each metal atom, relaxed, undid that and relaxed again, and kept any form that was over 0.04 eV lower with no O–O or metal–metal bond. A wider search can still find lower ones. A sputtered or ALD film isn't made so, and its structure may differ.", "known_errors": "At 34 sites r²SCAN's search was repeated with twice the effort and another seed. Of their 50 lowest barriers, 37 stayed within 0.05 eV. The rest moved by a median of 24%, and three several-fold, mostly as the defect began in another form. At the full cutoff and with opposite finite differences, 12 hops' r²SCAN prefactors moved by 0.08 of a decade (root mean square; 20%), but the harmonic approximation itself wasn't tested. Converged again in cells eight times as large, in r²SCAN at the lower cutoff, 61 barriers moved by 0.10 eV (root mean square; 12% of their mean), and most where the defect rearranges the film widely. Nine more had saddles whose filled level lay over r²SCAN's conduction edge or within 0.3 eV of it, and at least four of those ionised. Even with their electrons kept at the defect, the nine fell by 25% on average (17% in HSE06 at those structures), and two by over 75%. At the same structures, 31 r²SCAN barriers differed in VASP by 0.05 eV (root mean square; 6%). Against the RPA at the same structures, 36 barriers of defects with H were on average 12% lower in r²SCAN, and 7 to 8% in HSE06 and DD-PBE0, while HISS's scattered by 12%. For 24 of bare vacancies, the root mean square difference was 5% in HSE06 and DD-PBE0, 10% in r²SCAN and 14% in HISS. ", "lab_check": "We found no measured barrier or rate that is known to be this defect's, so these values are unchecked. Models of films' anneals and transistors' drift that were built on like calculations have missed their tests against measurements.", "cell": {"atoms": "In72 O108", "side_Å": 13.46, "film's_density_g/cm³": 6.77}, "site": "cell 1, site 90 (In3), an O that was chosen at random, apart from its cell's others", "charges": [{"charge": "+2", "start": {"vacant_O_site_in_the_perfect_film,_which_isn't_the_chosen_one": {"its_metals_(and_how_many_O_each_has)": "In at 2.11 Å (5 O), In at 2.22 Å (6 O), In at 2.23 Å (6 O), In at 2.26 Å (6 O)", "Bader_charge_e": -1.28, "electron's_potential_energy_over_the_mean_at_O_eV": 0.0}}, "search": "12 relaxations at neighbouring places, 30 NEBs and 30 saddles", "hops": [{"hop": "the vacancy moves", "saddles_on_the_way": 3, "film's_change": {"furthest_move": "O by 1.87 Å", "move_over_0.5_Å": "15 O and 7 In", "bonds_broken": "10 In–O", "bonds_made": "13 In–O"}, "saddle": {"its_unstable_mode_moves_most": "O", "moving_O's_metals": "In at 2.04 Å (5 O), In at 2.07 Å (5 O), In at 2.50 Å (6 O)", "atoms_within_3.5_Å_of_the_moving_O_xyz": "O 0.00 0.00 0.00; In 1.81 -0.17 0.91; In -1.47 1.11 -0.96; In 0.63 -1.43 -1.95; O -1.39 -0.83 -1.92; In -1.25 0.47 2.39; O 0.91 0.71 2.64; O 2.25 -1.78 -0.64; O -2.13 1.89 0.86; O -0.23 -3.12 -0.89; O 2.92 1.43 0.19; O -2.21 -1.98 1.36; O 1.68 -1.92 2.03; In -2.18 -2.39 -0.61; O -0.46 2.66 -2.08", "imaginary_wavenumber_cm⁻¹": 143}, "end": {"metals_about_the_emptied_site": "In4"}, "end_over_the_start_eV": {"r²SCAN": 0.14, "HSE06": 0.21, "DD-PBE0": 0.2, "HISS": 0.3, "HSE06, relaxed": 0.21}, "barrier_eV": {"r²SCAN": 0.43, "HSE06": 0.47, "DD-PBE0": 0.47, "HISS": 0.53, "HSE06, relaxed": 0.48}, "barrier's_range_across_methods": {"eV": 0.1, "percent_of_their_mean": 22}, "repeats": [{"method": "Exact exchange with RPA correlation in our DFT code, on r²SCAN's orbitals, with a screening cutoff of 200 eV and at the same k-point and structures. The program warns of so coarse a mesh, but in one InGaZnO₄ cell a 2×2×2 one moved a level and two barriers by under 0.01 eV (about 1% of a barrier).", "barrier_eV": 0.45}], "zero-point_change_eV": -0.01, "rates": {"100 °C": {"prefactor_THz": 0.23, "log10_of_the_rate_per_second": {"r²SCAN": 5.6, "HSE06": 5.0, "DD-PBE0": 5.1, "HISS": 4.2, "HSE06, relaxed": 4.9}, "range_in_decades": 1.4}, "250 °C": {"prefactor_THz": 0.22, "log10_of_the_rate_per_second": {"r²SCAN": 7.2, "HSE06": 6.8, "DD-PBE0": 6.8, "HISS": 6.2, "HSE06, relaxed": 6.7}, "range_in_decades": 1.0}, "400 °C": {"prefactor_THz": 0.22, "log10_of_the_rate_per_second": {"r²SCAN": 8.1, "HSE06": 7.8, "DD-PBE0": 7.8, "HISS": 7.4, "HSE06, relaxed": 7.8}, "range_in_decades": 0.8}}}, {"hop": "the vacancy moves", "saddles_on_the_way": 2, "film's_change": {"furthest_move": "O by 3.40 Å", "move_over_0.5_Å": "7 O and 1 In", "bonds_broken": "5 In–O", "bonds_made": "5 In–O"}, "saddle": {"its_unstable_mode_moves_most": "O", "moving_O's_metals": "In at 2.00 Å (5 O), In at 2.13 Å (6 O), In at 2.22 Å (6 O)", "atoms_within_3.5_Å_of_the_moving_O_xyz": "O 0.00 0.00 0.00; In 1.64 -0.98 0.60; In -1.75 0.59 1.06; In 0.04 1.49 -1.65; O -2.37 -0.01 -1.01; O -1.01 2.42 0.06; O 1.85 1.94 -0.53; O 1.10 -0.87 2.63; In 0.81 2.70 1.14; O 0.13 -0.09 -3.05; In -1.34 -1.58 -2.26; O -2.10 -1.54 1.62; O 0.50 -2.62 -2.04; O 3.02 -0.93 -1.21", "imaginary_wavenumber_cm⁻¹": 69}, "end": {"metals_about_the_emptied_site": "In4"}, "end_over_the_start_eV": {"r²SCAN": -0.12, "HSE06": -0.21, "DD-PBE0": -0.2, "HISS": -0.32, "HSE06, relaxed": -0.19}, "barrier_eV": {"r²SCAN": 0.72, "HSE06": 0.56, "DD-PBE0": 0.58, "HISS": 0.41, "HSE06, relaxed": 0.57}, "barrier's_range_across_methods": {"eV": 0.31, "percent_of_their_mean": 54}, "zero-point_change_eV": 0.05, "rates": {"100 °C": {"prefactor_THz": 0.16, "log10_of_the_rate_per_second": {"r²SCAN": 1.5, "HSE06": 3.6, "DD-PBE0": 3.4, "HISS": 5.7, "HSE06, relaxed": 3.5}, "range_in_decades": 4.2}, "250 °C": {"prefactor_THz": 0.2, "log10_of_the_rate_per_second": {"r²SCAN": 4.4, "HSE06": 5.9, "DD-PBE0": 5.7, "HISS": 7.4, "HSE06, relaxed": 5.8}, "range_in_decades": 3.0}, "400 °C": {"prefactor_THz": 0.21, "log10_of_the_rate_per_second": {"r²SCAN": 6.0, "HSE06": 7.1, "DD-PBE0": 7.0, "HISS": 8.3, "HSE06, relaxed": 7.1}, "range_in_decades": 2.3}}}, {"hop": "the vacancy moves", "saddles_on_the_way": 2, "film's_change": {"furthest_move": "O by 1.73 Å", "move_over_0.5_Å": "12 O and 3 In", "bonds_broken": "10 In–O", "bonds_made": "11 In–O"}, "saddle": {"its_unstable_mode_moves_most": "O", "moving_O's_metals": "In at 2.09 Å (5 O), In at 2.15 Å (5 O), In at 2.20 Å (7 O)", "atoms_within_3.5_Å_of_the_moving_O_xyz": "O 0.00 0.00 0.00; In -1.40 1.13 1.07; In 0.92 -1.90 -0.39; In 0.67 1.41 -1.55; O 1.58 -0.66 -1.89; O -0.90 -0.58 2.35; O -0.84 0.24 -2.70; In 1.37 -0.41 2.45; O -0.54 2.79 -0.25; In -2.38 -0.72 -1.53; O -2.85 1.09 -0.48; O 2.26 -1.93 1.23; O -0.14 -3.28 0.94; O 2.67 1.18 1.89", "imaginary_wavenumber_cm⁻¹": 126}, "end": {"metals_about_the_emptied_site": "In4"}, "end_over_the_start_eV": {"r²SCAN": 0.53, "HSE06": 0.54, "DD-PBE0": 0.55, "HISS": 0.54, "HSE06, relaxed": 0.56}, "barrier_eV": {"r²SCAN": 1.01, "HSE06": 1.0, "DD-PBE0": 1.0, "HISS": 1.05, "HSE06, relaxed": 1.03}, "barrier's_range_across_methods": {"eV": 0.05, "percent_of_their_mean": 5}, "zero-point_change_eV": 0.0, "rates": {"100 °C": {"prefactor_THz": 2.1, "log10_of_the_rate_per_second": {"r²SCAN": -1.3, "HSE06": -1.2, "DD-PBE0": -1.2, "HISS": -1.8, "HSE06, relaxed": -1.6}, "range_in_decades": 0.6}, "250 °C": {"prefactor_THz": 2.2, "log10_of_the_rate_per_second": {"r²SCAN": 2.6, "HSE06": 2.7, "DD-PBE0": 2.7, "HISS": 2.2, "HSE06, relaxed": 2.4}, "range_in_decades": 0.5}, "400 °C": {"prefactor_THz": 2.2, "log10_of_the_rate_per_second": {"r²SCAN": 4.8, "HSE06": 4.9, "DD-PBE0": 4.8, "HISS": 4.5, "HSE06, relaxed": 4.6}, "range_in_decades": 0.4}}}]}], "note_on_the_runs": "A run of rough relaxations has up to four, with the time of all and the steps of the longest.", "run_times": ["rough r²SCAN relaxations of a search, in our DFT code, 3 runs (179 atoms): 286 to 366 s each on 8 vCPUs (AMD EPYC).", "rough r²SCAN bands, with their saddles and descents, in our DFT code, 30 runs (179 atoms): 101 to 1,753 s each on 8 vCPUs (AMD EPYC, Intel Xeon).", "r²SCAN saddle search and single point, in our DFT code, 3 runs (179 atoms): 352 to 495 s each on 8 vCPUs (AMD EPYC).", "single points in HSE06, DD-PBE0, HISS, with the search for lower states, in our DFT code, 6 runs (179 atoms): 39 to 61 s each on one H200.", "HSE06 saddle search and single point, in our DFT code, 3 runs (179 atoms): 30 to 37 s each on one H200.", "r²SCAN relaxation and single point, in our DFT code, 3 runs (179 atoms): 308 to 336 s each on 8 vCPUs (AMD EPYC).", "HSE06 relaxation and single point, in our DFT code, 3 runs (179 atoms): 20 to 23 s each on one H200.", "the whole cell's rough r²SCAN force constants, by finite differences, in our DFT code, 4 runs (179 atoms): 188 to 217 s each on one H200.", "single point with r²SCAN, then the RPA, in our DFT code, 2 runs (179 atoms): 111 to 113 s each on one H200.", "the whole cell's rough r²SCAN force constants, by finite differences, in our DFT code (179 atoms): 191 s on one H100.", "single points in r²SCAN, HSE06, DD-PBE0, HISS, with the search for lower states, in our DFT code, 2 runs (179 atoms): 40 to 50 s each on one H100."]}